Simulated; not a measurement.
{"formula": "NaCeIrH6", "space_group": "F-43m", "property": "Bader charges", "method": {"name": "r²SCAN, with Bader's analysis of the density", "program": "our DFT code", "known_error": "In our tests on over 100 crystals, our DFT code's and VASP's mean charges of an element differed by 0.01 e in the median, and by about 0.3 e at most, in perchlorates, where our DFT code's match a calculation with all the electrons."}, "notes": ["A Bader charge is not an oxidation state: in a salt it's usually smaller, and in an alloy it also counts how the atoms share the space.", "Our own script averages the atoms' charges, and gives any maximum of the density on a bond between two like atoms of a non-metal or metalloid to those atoms.", "Electrons between the atoms, as in an electride, count as an atom's unless the density has a maximum there.", "The values leave out spin–orbit coupling.", "The remaining notes are on the crystal's structure and ground state.", "r²SCAN leaves the 4f electron of trivalent Ce at the Fermi level, which can make an insulator a metal. A partly filled 4f shell has several states in r²SCAN, and a calculation can end in one that is up to 0.1 eV per atom above the lowest.", "r²SCAN can give a metal moments that are too large, or that the real one lacks, and can choose the wrong order."], "structure": {"cell": {"a": 7.329}, "sites": [["Na", "4a", 0, 0, 0], ["Ce", "4b", 0.5, 0.5, 0.5], ["Ir", "4c", 0.25, 0.25, 0.25], ["H", "24g", 0.0182, 0.25, 0.25]], "relaxed_in": "r²SCAN", "starting_structure": "a guess, made by putting other elements into another crystal's structure, and relaxing or resizing it with learned potentials"}, "values": {"mean_charges_e": {"Na": 0.85, "Ce": 1.75, "Ir": -0.16, "H": -0.41}, "mean_basin_volumes_Å3": {"Na": 8.9, "Ce": 20.9, "Ir": 19.3, "H": 8.2}}, "ground_state": {"method": "r²SCAN", "program": "our DFT code", "energy_above_hull_meV_per_atom": 2, "magnetic_order": "antiferromagnetic"}, "run_times": {"this_property": ["Our DFT code, r²SCAN single point with Bader charges (18 atoms, 512 k-points, spin-polarised): 38 s on 16 vCPUs (Intel Xeon)."]}}